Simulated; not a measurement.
{"formula": "Na4CaSi2Se6", "space_group": "C2", "property": "effective masses", "method": {"name": "r²SCAN without spin–orbit coupling or phonons, as the bare bands' conductivity masses, averaged over each edge's carriers at 300 K", "program": "The DFT code and BoltzTraP2 26.3.1", "known_error": "In our tests against HSE06 with spin–orbit coupling, r²SCAN's mean masses were 8% off for the electrons of 12 semiconductors and 13% off for the holes of nine, which were mostly too light."}, "notes": ["A carrier's mass is the harmonic mean over directions.", "The distance to the next band is the least at one k-point, among the states within 0.1 eV of the edge.", "Coordinates of k are in the reciprocal axes of the conventional cell.", "The remaining notes are on the crystal's structure and ground state.", "The gap in r²SCAN is typically 20 to 30% too narrow, by our tests."], "caution": "Some of these results are doubtful; see the notes after them.", "values": {"electron_mass_mₑ": 0.77, "electron_masses_by_direction_mₑ": {"along b": 0.52, "along [101]": 0.57, "at 6° from [10−1]": 5.3}, "electron_density_of_states_mass_mₑ": 1.6, "effective_density_of_conduction_states_at_300_K_per_cm3": 5.2e+19, "conduction_bottom_at": "zone-boundary point k = (0, 0, 0.5)", "distance_to_the_next_conduction_band_eV": 0.65, "hole_mass_mₑ": 2.4, "hole_masses_by_direction_mₑ": {"along a": 1.1, "along b": 5.1, "normal to the ab plane": 7.2}, "hole_density_of_states_mass_mₑ": 5.4, "effective_density_of_valence_states_at_300_K_per_cm3": 3.1e+20, "valence_top_at": "near k = (0.28, 0, 0.34)", "distance_to_the_next_valence_band_eV": 0.17}, "structure": {"cell": {"a": 7.834, "b": 12.188, "c": 7.062, "beta": 107.09}, "sites": [["Na", "2a", 0, 0, 0], ["Na", "2a", 0, 0.3082, 0], ["Na", "2a", 0, 0.6439, 0], ["Na", "2b", 0, 0.4691, 0.5], ["Ca", "2b", 0, 0.8257, 0.5], ["Si", "4c", 0.1557, 0.1505, 0.5564], ["Se", "4c", 0.2398, 0.9943, 0.742], ["Se", "4c", 0.2462, 0.6528, 0.7174], ["Se", "4c", 0.2464, 0.8024, 0.2525]], "relaxed_in": "r²SCAN", "starting_structure": "a guess, made by putting other elements into another crystal's structure, and relaxing or resizing it with learned potentials"}, "ground_state": {"method": "r²SCAN", "program": "dft", "energy_above_hull_meV_per_atom": 0, "magnetic_order": "none"}, "notes_on_the_results": {"notes": ["HSE06 puts the conduction bottom near k = (0.31, 0, 0.09), so the electrons' masses may differ from these."]}, "run_times": {"this_property": ["r²SCAN single point with band energies, 5 runs (13 atoms, 30 k-points): from 13 s (bands at 55 k-points) to 69 s (bands at 320 k-points) on 16 vCPUs, summing to 2.7 min.", "r²SCAN single point with band energies, 2 runs (13 atoms, 30 k-points): 22 s (bands at 1 k-point) and 37 s (bands at 30 k-points) on 4 vCPUs (Intel Xeon).", "BoltzTraP2, band interpolation and Boltzmann transport (13 atoms, 5 bands, 592 irreducible k-points): 25 s on 4 vCPUs (Intel Xeon).", "Together these used 49 vCPU-minutes."]}}